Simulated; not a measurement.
{"material": "P-6m2 TaN(10-10) on Pnnm FeAs₂(101)", "family": "metals on semiconductors and insulators", "design": {"substrate": "FeAs2", "film": "TaN P-6m2", "fit": 1}, "method": "One abrupt interface between two stoichiometric slabs in vacuum, at 0 K, with the film strained to the substrate. Indices are on the axes of each space group's standard setting. Each crystal was relaxed beforehand in r²SCAN+rVV10 in VASP. The learned potential PET-MAD ranked its faces and endings, and with D3 chose the arrangement, and but for magnetic metals and some other magnets set the film's thinning and inner displacements and each slab's far face, which DFT holds as they are. r²SCAN+rVV10 in our DFT code (PAW, 480 eV, dipole correction) relaxed up to 6 Å on each side of the interface, and the same atoms of each slab alone, for up to three pairs of endings. The values are those of the pair with the highest work of separation less the cost of its two cuts, which is the potential's less what the bare slabs gain in DFT. Band edges are those of the unstrained bulk crystals in HSE06, plus any spin–orbit shift from r²SCAN in VASP, lined up by the atoms' potentials in each slab's middle, and followed to the interface along any field there.", "check_against_measurements": {"summary": "The barriers were compared with published measurements on 249 pairs, whatever face was measured and with a pair's two barriers related by its measured gap, and were 0.45 eV off for electrons and 0.53 for holes (root mean square), with the largest misses on wide gaps. Their differences between two substrates under one metal beat predicting none, though for electrons only narrowly without the gaps of over 5 eV, but those between two metals on one substrate didn't: they were 0.44 eV off against 0.38, though 70% of those measured at 0.2 eV or more had the right sign. The works were compared with those of 62 pairs, mostly from liquid drops on ceramics or glass and then raised by 28% (the median by which the solid metals' calculated surface energies exceed their liquids' measured surface tensions), and were 0.76 J/m² too high on average, most of all on nitrides, SiC and diamond, and their differences were worse than predicting none (1.04 against 0.54 J/m²). The dipole is unchecked. Where two metals' barriers were calculated to differ by 0.65 eV or more, the measured difference was typically a third of that, so a ranking of metals is the calculation's, and may not hold in real contacts. The 25 electron barriers that were calculated at 0.6 eV or less, with 1.5 eV or more for holes, were 0.5 eV too low on average. About a fifth of the library was added after this comparison: most of its magnets, ordered alloys and semimetals, every crystal of over 24 atoms, and those with Pr, Nd or a noble gas. Eleven electron barriers with those metals, seven of them Cr's, were then 0.77 eV off, or 0.43 without Cr on BN, which was 2.2 eV too low. Three more were stopped unfinished.", "properties": {"electron barrier": {"bar": "missed, with an error in a change of substrate of 0.63 eV, against a bar of 0.40 and 1.31 for predicting no change", "least_change_taken_as_resolved": "0.65 eV"}, "hole barrier": {"bar": "missed, with an error in a change of substrate of 0.80 eV, against a bar of 0.40 and 1.71 for predicting no change", "least_change_taken_as_resolved": "0.8 eV"}}, "failed": {"a barrier's change between two metals on one substrate": "an error of 0.44 eV, against a bar of 0.40 and 0.38 for predicting no change", "work of separation": "an error in a change of 1.04 J/m², against a bar of 0.45 and 0.54 for predicting no change"}}, "known_limit": "Against measurements of liquid metals on crystals with a gap, this method's works of separation did worse than predicting no change. They are those of ideal, clean faces, and can be many times the measured ones, above all on diamond, SiC and nitrides.", "warnings": ["FeAs₂ is taken to have no magnetic order, and so has no spin here, whether or not r²SCAN would give it a moment.", "Nothing tests how far the two crystals would react in time, or whether this interface could be grown. Other faces, endings or oxygen contents can give very different values."], "caution": "Some of these results are doubtful; see the notes after them.", "substrate": {"formula": "FeAs2", "space_group": "Pnnm", "lattice_lengths_A": [5.241, 5.952, 2.864], "face": "(101)", "cells_in_the_ending": 1, "outer_planes_before_relaxing": "As₂, Fe₂ at 0.4 Å, As₂ at 0.9 Å, As₂ at 2.5 Å", "on_the_relaxed_bare_face": "each element's outermost atom lies at a depth of 0.0 Å for As and 0.5 Å for Fe", "hse06_gap_eV": 1.32, "r2scan_rvv10_gap_without_spin_orbit_coupling_eV": 0.52, "spin_orbit_coupling_included": true, "bare_ionisation_energy_eV": 5.39, "bare_electron_affinity_eV": 4.06}, "film": {"formula": "TaN", "space_group": "P-6m2", "lattice_lengths_A": [2.931, 2.931, 2.881], "face": "(10-10)", "cells_in_the_ending": 1, "outer_planes_before_relaxing": "N, Ta at 0.8 Å, N at 2.5 Å", "on_the_relaxed_bare_face": "each element's outermost atom lies at a depth of 0.0 Å for N and 0.6 Å for Ta", "note": "The lattice lengths are the unstrained crystal's, and the bare levels the strained film's.", "bare_work_function_eV": 5.38}, "fit": "4 cells of TaN(10-10) on 1 of FeAs₂(101), with [0001] along [010], in 35.5 Å² and 94 atoms; the film is strained by +3.3% and +1.9% in the plane and −0.8% along its normal", "values": {"electron_barrier_eV": 0.43, "hole_barrier_eV": 0.9, "work_of_separation_J_per_m2": 2.08, "shortest_distance_across_A": 1.98, "interface_dipole_eV": 0.89}, "standard_errors": {"electron_barrier_eV": 0.2, "hole_barrier_eV": 0.2, "interface_dipole_eV": 0.2}, "definitions": {"electron_barrier_eV": "The substrate's conduction edge less the Fermi level.", "hole_barrier_eV": "The Fermi level less the substrate's valence edge.", "work_of_separation_J_per_m2": "The energy to part the interface into two relaxed slabs, with the film still strained.", "shortest_distance_across_A": "The shortest distance between an atom of the substrate and one of the film.", "interface_dipole_eV": "How far joining raises the film's levels against the substrate's, from where a common vacuum level puts them.", "standard_errors": "Rough allowances for tied endings, a field in a slab, charge in r²SCAN's bands or a semimetal's gap on the k-mesh. They aren't statistical, and leave out the method's own error."}, "search": ["the learned potential PET-MAD, with D3's dispersion, relaxed 32 placings, and has a work of separation of 1.97 J/m² for this one", "FeAs₂ ends, before relaxing and in one cell of its face, in As₂, Fe₂ at 0.4 Å, As₂ at 0.9 Å, As₂ at 2.5 Å", "TaN ends, before relaxing and in one cell of its face, in N, Ta at 0.8 Å, N at 2.5 Å"], "other_endings": [], "bonding": "shortest distance across 1.98 Å (N–As, the film's atom first); contacts within 1.17 times their covalent radii and 0.7 Å of both atoms' shortest: N–As 5.6 per nm² at 1.98 Å, N–Fe 5.6 per nm² at 2.08 Å, Ta–As 5.6 per nm² at 3.24 Å", "structure": {"cell_A": [[5.952, 0.0, 0.0], [0.0, 5.972, 0.0], [0.0, 0.0, 48.0]], "symbols": "As As Fe Fe As As As As Fe Fe As As As As Fe Fe As As As As Fe Fe As As As As Fe Fe As As As As Fe Fe As As As As Fe Fe As As As As Fe Fe As As As As Fe Fe As As Ta N Ta N Ta N Ta N Ta N Ta N Ta N Ta N Ta N Ta N Ta N Ta N Ta N Ta N Ta N Ta N Ta N Ta N Ta N Ta N", "substrate_atoms": 54, "positions_from_the_learned_potential_A": [[2.11, 4.21, 7.4], [0.87, 1.22, 7.4], [0.06, 5.09, 7.83], [2.92, 2.1, 7.83], [3.81, 5.94, 7.98], [5.12, 2.96, 7.98], [2.16, 2.83, 9.84], [0.82, 5.81, 9.84], [5.94, 3.64, 10.28], [2.99, 0.65, 10.28], [3.81, 4.5, 10.68], [5.12, 1.51, 10.68], [2.16, 1.44, 12.32], [0.82, 4.43, 12.32], [0.0, 2.27, 12.77], [2.98, 5.25, 12.77], [3.79, 3.09, 13.21], [5.13, 0.1, 13.21], [2.16, 0.07, 14.83], [0.82, 3.06, 14.83], [0.0, 0.89, 15.28], [2.98, 3.88, 15.28], [3.79, 1.71, 15.73], [5.13, 4.7, 15.73], [2.16, 4.67, 17.34], [0.82, 1.68, 17.34], [0.0, 5.49, 17.79], [2.98, 2.51, 17.79], [3.79, 0.34, 18.24], [5.13, 3.33, 18.24], [2.16, 3.3, 19.86], [0.82, 0.31, 19.86], [0.0, 4.12, 20.3], [2.98, 1.13, 20.3], [3.79, 4.94, 20.75], [5.13, 1.95, 20.75], [2.16, 1.92, 22.37], [0.82, 4.91, 22.37], [0.0, 2.75, 22.82], [2.98, 5.73, 22.82], [3.79, 3.57, 23.27], [5.13, 0.58, 23.27], [2.16, 0.57, 24.87], [0.81, 3.56, 24.86], [0.01, 1.39, 25.35], [2.96, 4.37, 25.34], [3.79, 2.24, 25.74], [5.14, 5.22, 25.74], [2.07, 5.11, 27.38], [0.91, 2.12, 27.38], [5.92, 0.04, 27.89], [3.02, 3.03, 27.89], [3.71, 0.8, 28.08], [5.23, 3.79, 28.08], [1.49, 4.9, 40.6], [2.98, 0.42, 39.84], [1.49, 0.42, 38.15], [2.97, 1.91, 37.3], [1.49, 4.9, 35.64], [2.98, 0.42, 34.8], [1.49, 0.42, 33.1], [2.97, 1.91, 32.29], [1.5, 1.92, 30.55], [3.02, 0.42, 29.94], [1.49, 1.92, 40.6], [2.98, 3.41, 39.84], [1.49, 3.41, 38.15], [2.97, 4.9, 37.3], [1.49, 1.92, 35.64], [2.98, 3.41, 34.8], [1.49, 3.4, 33.1], [2.97, 4.9, 32.29], [1.49, 4.9, 30.55], [2.96, 3.38, 29.89], [4.47, 4.9, 40.6], [0.0, 0.42, 39.84], [4.47, 0.42, 38.15], [5.95, 1.91, 37.3], [4.47, 4.9, 35.64], [0.0, 0.42, 34.8], [4.47, 0.42, 33.11], [0.01, 1.91, 32.29], [4.46, 1.93, 30.61], [0.03, 0.4, 29.89], [4.47, 1.92, 40.6], [0.0, 3.41, 39.84], [4.47, 3.41, 38.15], [5.95, 4.9, 37.3], [4.47, 1.92, 35.64], [0.0, 3.41, 34.8], [4.47, 3.4, 33.11], [0.02, 4.9, 32.29], [4.48, 4.92, 30.61], [5.92, 3.41, 29.94]], "relaxed_positions_A": [[2.11, 4.21, 7.4], [0.87, 1.22, 7.4], [0.06, 5.09, 7.83], [2.92, 2.1, 7.83], [3.81, 5.94, 7.98], [5.12, 2.96, 7.98], [2.16, 2.83, 9.84], [0.82, 5.81, 9.84], [5.94, 3.64, 10.28], [2.99, 0.65, 10.28], [3.81, 4.5, 10.68], [5.12, 1.51, 10.68], [2.16, 1.44, 12.32], [0.82, 4.43, 12.32], [0.0, 2.27, 12.77], [2.98, 5.25, 12.77], [3.79, 3.09, 13.21], [5.13, 0.1, 13.21], [2.16, 0.07, 14.83], [0.82, 3.06, 14.83], [0.0, 0.89, 15.28], [2.98, 3.88, 15.28], [3.79, 1.71, 15.73], [5.13, 4.7, 15.73], [2.16, 4.67, 17.34], [0.82, 1.68, 17.34], [0.0, 5.49, 17.79], [2.98, 2.51, 17.79], [3.79, 0.34, 18.24], [5.13, 3.33, 18.24], [2.16, 3.3, 19.86], [0.82, 0.31, 19.86], [0.0, 4.12, 20.3], [2.98, 1.13, 20.3], [3.79, 4.94, 20.75], [5.13, 1.95, 20.75], [2.16, 1.92, 22.37], [0.82, 4.91, 22.37], [0.0, 2.75, 22.82], [2.98, 5.73, 22.82], [3.79, 3.57, 23.27], [5.13, 0.58, 23.27], [2.17, 0.54, 24.88], [0.81, 3.53, 24.88], [0.02, 1.36, 25.36], [2.96, 4.35, 25.36], [3.8, 2.21, 25.75], [5.13, 5.2, 25.75], [2.07, 5.05, 27.41], [0.91, 2.06, 27.41], [5.9, -0.0, 27.91], [3.03, 2.99, 27.91], [3.68, 0.75, 28.15], [5.25, 3.74, 28.15], [1.49, 4.9, 40.61], [2.98, 0.42, 39.84], [1.49, 0.42, 38.16], [2.97, 1.91, 37.31], [1.49, 4.9, 35.64], [2.98, 0.42, 34.8], [1.49, 0.41, 33.13], [2.97, 1.91, 32.3], [1.49, 1.92, 30.59], [3.03, 0.42, 29.99], [1.49, 1.91, 40.61], [2.98, 3.41, 39.84], [1.49, 3.41, 38.16], [2.97, 4.9, 37.31], [1.49, 1.91, 35.64], [2.98, 3.4, 34.8], [1.49, 3.4, 33.13], [2.97, 4.9, 32.29], [1.49, 4.9, 30.59], [2.95, 3.38, 29.95], [4.47, 4.9, 40.61], [0.0, 0.42, 39.84], [4.47, 0.42, 38.16], [5.95, 1.91, 37.31], [4.47, 4.9, 35.64], [0.0, 0.42, 34.8], [4.47, 0.42, 33.15], [0.01, 1.91, 32.29], [4.46, 1.93, 30.66], [0.03, 0.39, 29.95], [4.47, 1.91, 40.61], [0.0, 3.41, 39.84], [4.47, 3.41, 38.16], [5.95, 4.9, 37.31], [4.47, 1.91, 35.64], [0.0, 3.4, 34.8], [4.47, 3.4, 33.15], [0.01, 4.9, 32.3], [4.47, 4.92, 30.66], [5.9, 3.4, 29.99]], "largest_force_eV_per_A": 0.055}, "notes_on_the_results": {"warnings": ["Alone, the slab of FeAs₂ has states deep in its gap, as a face that isn't fully reconstructed does. Its bare levels, the dipole and the work may therefore be far from a real surface's, and so may the line-up where the crystals hardly bond.", "The Fermi level has reached r²SCAN's own conduction band, whose carriers hold it back, so the barriers are less sure. The edges are read just behind the relaxed atoms."]}, "run_times": ["structure search with the learned potential PET-MAD and D3 (94 atoms): 128 s on 16 vCPUs (AMD EPYC).", "r²SCAN+rVV10 potentials and edges of a bulk crystal in our DFT code (6 atoms): 11 s on 16 vCPUs (AMD EPYC).", "HSE06 band edges of a bulk crystal in our DFT code (6 atoms): 8 s on 16 vCPUs (AMD EPYC).", "r²SCAN+rVV10 relaxation of a slab in our DFT code, 3 runs (40 to 94 atoms): 89 to 466 s each on 16 vCPUs (Intel Xeon).", "r²SCAN+rVV10 single point of a slab in our DFT code, 3 runs (40 to 94 atoms): 36 to 492 s each on 16 vCPUs (Intel Xeon)."]}